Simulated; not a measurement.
{"title": "Ordered monolayers of R–SH (R = 11-aminoundecyl) on bare Ni(111)", "method": "Plane-wave PAW DFT in VASP 6.6.1, at 0 K with no vibrations. rev-vdW-DF2 relaxed the structures, and r²SCAN+rVV10, optB88-vdW and BEEF-vdW are single points on those. The three vdW-DFs use VASP's recommended PAW datasets at 500 eV, and r²SCAN+rVV10 harder ones at 600 eV. The single points have real-space projectors, a dipole correction and on a metal a finer mesh of k-points than the relaxations. Smearing is Gaussian, of 0.15 eV on a metal and otherwise 0.03, and energies are extrapolated to none. At each density, rigid molecules with extended chains were packed from random starts, the learned potential PET-MAD-S with D3 relaxed and varied the best of those, and DFT relaxed the lowest few. The free molecule is the lowest of up to four conformers, with its chain extended. The face is a ferromagnet, with collinear spins.", "known_errors": "This kind of calculation missed our marks against measured monolayers, each of which was compared at its measured density, or else at the one with the lowest energy per molecule. For 33 layers the change of work function was off by 0.5 to 0.6 eV (69 to 87%, by the functional), mostly too negative, which is about as poor as guessing one value. Only 8 of those were measured from a clean face, and there rev-vdW-DF2 was off by 0.4 eV (56%). The tilts of 22 were off by 23° (109%), mostly too large. The thicknesses of 13 were off by 18%, and the densities of 18 by 19%, both mostly too small. The energies are unchecked. A second, harder search of 55 random layers found a packing over 0.1 eV lower for 3 of them, by up to 0.3 eV (16%). It moved their changes of work function, which depend strongly on the packing, by about 0.14 eV (12%) on average, and by up to 1.6 eV. Finer k-points moved 16 layers' energies by at most 0.02 eV (0.3% on average). The layer is a perfect crystal with at most three molecules in its cell, on a flat face. So small a cell can space the heads unevenly, which overstates a layer's crowding. A real layer has disordered chains, domains and pinholes, and may rebuild the face, as thiolates do on Cu, Ag and Au by binding adatoms. The search started from the stated form of the head, with acidic protons free to move, so another form may be lower. No barrier to forming the layer, or to its falling apart, was calculated. The energies leave out the entropy that a gas loses on binding, and any solvent, so they don't by themselves say which density forms. ", "face": {"name": "bare Ni(111)", "made": "The slab was cut from the bulk crystal, with 4 atomic layers. The lowest 2 are held at the bulk's places. It keeps the lattice constants of r²SCAN+rVV10, and was relaxed again in each layer's own cell."}, "molecule": {"formula": "C₁₁H₂₅NS", "smiles": "SCCCCCCCCCCCN", "R": "11-aminoundecyl"}, "equation": "R–SH → RS* + ½ H₂", "notation": "* marks what is on the face, and a negative energy is downhill from the clean face and the gas. A tilt is from the face's normal, and the thickness runs from the clean face's highest atom to each molecule's highest, both other than H, and is averaged over the cell's molecules. The change of work function is that of the vacuum level over the face, against that under the slab. The change of moment is the whole cell's spin less the clean slab's, and is uncertain by about 0.2 μB, a third of a thiolate's.", "layers": [{"molecules_per_nm²": 5.5, "area_per_molecule_Å²": 18.2, "molecules_in_the_cell": 2, "k_points": "5×10, and 4×7 in r²SCAN+rVV10", "energy_of_the_equation_per_molecule_eV": {"rev-vdW-DF2": -2.65, "r²SCAN+rVV10": -2.81, "optB88-vdW": -3.01, "BEEF-vdW": -1.93}, "energy_per_area_in_rev-vdW-DF2_eV_per_nm²": -14.6, "change_of_work_function_eV": {"rev-vdW-DF2": -1.68, "r²SCAN+rVV10": -1.51, "optB88-vdW": -1.61, "BEEF-vdW": -1.47}, "change_of_moment_per_molecule_μB": {"rev-vdW-DF2": -0.3, "r²SCAN+rVV10": -0.3, "optB88-vdW": -0.3, "BEEF-vdW": -0.3}, "work_function_of_the_clean_slab_eV": {"rev-vdW-DF2": 5.37, "r²SCAN+rVV10": 5.02, "optB88-vdW": 5.39, "BEEF-vdW": 5.28}, "tilt_of_each_tail_degrees": [22, 21], "thickness_Å": 16.0, "gauche_bonds_within_the_cell's_tails": 0, "each_molecule's_bonds_to_the_face_Å": ["S–Ni 2.16, S–Ni 2.20, S–Ni 2.50", "S–Ni 2.15, S–Ni 2.19, S–Ni 2.49"], "packings_relaxed_with_the_potential": 80, "DFT's_other_packings_above_it_eV_per_molecule": [0.05, 0.11]}, {"molecules_per_nm²": 4.81, "area_per_molecule_Å²": 20.8, "molecules_in_the_cell": 1, "k_points": "8×10, and 6×7 in r²SCAN+rVV10", "energy_of_the_equation_per_molecule_eV": {"rev-vdW-DF2": -2.58, "r²SCAN+rVV10": -2.77, "optB88-vdW": -2.93, "BEEF-vdW": -1.86}, "energy_per_area_in_rev-vdW-DF2_eV_per_nm²": -12.4, "change_of_work_function_eV": {"rev-vdW-DF2": -2.39, "r²SCAN+rVV10": -2.31, "optB88-vdW": -2.33, "BEEF-vdW": -2.19}, "change_of_moment_per_molecule_μB": {"rev-vdW-DF2": -0.4, "r²SCAN+rVV10": -0.6, "optB88-vdW": -0.4, "BEEF-vdW": -0.4}, "work_function_of_the_clean_slab_eV": {"rev-vdW-DF2": 5.36, "r²SCAN+rVV10": 5.02, "optB88-vdW": 5.39, "BEEF-vdW": 5.28}, "tilt_of_each_tail_degrees": [36], "thickness_Å": 14.2, "gauche_bonds_within_the_cell's_tails": 0, "each_molecule's_bonds_to_the_face_Å": ["S–Ni 2.17, S–Ni 2.19, S–Ni 2.19"], "packings_relaxed_with_the_potential": 58, "DFT's_other_packings_above_it_eV_per_molecule": [0.0, 0.01]}, {"molecules_per_nm²": 3.85, "area_per_molecule_Å²": 26.0, "molecules_in_the_cell": 1, "k_points": "7×10, and 5×8 in r²SCAN+rVV10", "energy_of_the_equation_per_molecule_eV": {"rev-vdW-DF2": -2.6, "r²SCAN+rVV10": -2.75, "optB88-vdW": -2.91, "BEEF-vdW": -1.95}, "energy_per_area_in_rev-vdW-DF2_eV_per_nm²": -10.0, "change_of_work_function_eV": {"rev-vdW-DF2": -2.41, "r²SCAN+rVV10": -2.34, "optB88-vdW": -2.37, "BEEF-vdW": -2.22}, "change_of_moment_per_molecule_μB": {"rev-vdW-DF2": -0.3, "r²SCAN+rVV10": -0.2, "optB88-vdW": -0.3, "BEEF-vdW": -0.3}, "work_function_of_the_clean_slab_eV": {"rev-vdW-DF2": 5.37, "r²SCAN+rVV10": 5.0, "optB88-vdW": 5.39, "BEEF-vdW": 5.28}, "tilt_of_each_tail_degrees": [47], "thickness_Å": 12.0, "gauche_bonds_within_the_cell's_tails": 0, "each_molecule's_bonds_to_the_face_Å": ["S–Ni 2.16, S–Ni 2.19, S–Ni 2.23"], "packings_relaxed_with_the_potential": 59, "DFT's_other_packings_above_it_eV_per_molecule": [0.01, 0.02]}], "between_the_densities": {"molecules_per_nm²_with_the_lowest_energy_per_molecule": {"rev-vdW-DF2": 5.5, "r²SCAN+rVV10": 5.5, "optB88-vdW": 5.5, "BEEF-vdW": 3.85}, "one_density_is_within_0.05_eV_of_the_lowest_in_every_method": true, "energy_of_each_added_molecule_eV": {"from 3.85 to 4.81 per nm²": {"rev-vdW-DF2": -2.5, "r²SCAN+rVV10": -2.9, "optB88-vdW": -3.0, "BEEF-vdW": -1.5}, "from 4.81 to 5.50 per nm²": {"rev-vdW-DF2": -3.1, "r²SCAN+rVV10": -3.1, "optB88-vdW": -3.6, "BEEF-vdW": -2.4}}, "note": "An added molecule's energy is a small difference between two layers, which magnifies their errors several times."}, "structure_of_one_layer": {"molecules_per_nm²": 4.81, "cell_Å": [[-4.901, 0.0, 0.0], [0.0, -4.244, 0.0], [0.0, 0.0, 42.0]], "atoms_Å": ["Ni -2.45 -2.83 1.00 held", "Ni -1.23 -3.54 3.00 held", "Ni -4.90 0.01 5.01", "Ni -3.67 -0.72 7.00", "Ni 0.00 -2.83 1.00 held", "Ni -3.68 -3.54 3.00 held", "Ni -2.44 0.01 5.01", "Ni -1.22 -0.70 7.06", "Ni -1.23 -0.71 1.00 held", "Ni 0.00 -1.41 3.00 held", "Ni -3.67 -2.13 5.04", "Ni -2.49 -2.82 7.08", "Ni -3.68 -0.71 1.00 held", "Ni -2.45 -1.41 3.00 held", "Ni -1.22 -2.11 5.04", "Ni -4.85 -2.82 7.07", "S -1.24 0.74 8.71", "C -1.36 -0.25 10.29", "C 0.01 -0.62 10.83", "C -0.10 -1.24 12.22", "C 1.24 -1.57 12.88", "C 1.09 -2.17 14.27", "C 2.42 -2.50 14.95", "C 2.25 -3.09 16.35", "C 3.57 -3.41 17.04", "C 3.40 -4.00 18.44", "C 4.73 -4.28 19.14", "C 4.56 -4.84 20.55", "N 5.88 -5.03 21.19", "H -1.97 -1.14 10.07", "H -1.90 0.41 10.98", "H 0.51 -1.31 10.12", "H 0.64 0.29 10.87", "H -0.66 -0.55 12.88", "H -0.71 -2.16 12.16", "H 1.81 -2.27 12.23", "H 1.85 -0.65 12.94", "H 0.51 -1.47 14.91", "H 0.47 -3.09 14.21", "H 3.03 -1.58 15.01", "H 2.99 -3.20 14.32", "H 1.63 -4.01 16.29", "H 1.67 -2.38 16.98", "H 4.15 -4.12 16.41", "H 4.19 -2.49 17.10", "H 2.81 -4.93 18.38", "H 2.80 -3.31 19.06", "H 5.33 -3.35 19.20", "H 5.33 -4.99 18.54", "H 3.96 -5.77 20.50", "H 3.98 -4.13 21.17", "H 5.76 -5.35 22.15", "H 6.40 -5.77 20.71"]}, "run_times": ["rev-vdW-DF2 relaxation of a molecule in VASP, with the learned potential PET-MAD-S choosing the steps, 3 runs (38 atoms): 354 to 620 s each on 32 vCPUs (AMD EPYC, Intel Xeon).", "single points of a molecule in VASP, in rev-vdW-DF2, optB88-vdW, BEEF-vdW (38 atoms): 423 s on 32 vCPUs (AMD EPYC).", "single points of a molecule in VASP, in r²SCAN+rVV10 (38 atoms): 360 s on 32 vCPUs (AMD EPYC).", "rev-vdW-DF2 relaxation of a molecule in VASP, with the learned potential PET-MAD-S choosing the steps (2 atoms): 160 s on 8 vCPUs (AMD EPYC).", "single points of a molecule in VASP, in rev-vdW-DF2, optB88-vdW, BEEF-vdW (2 atoms): 206 s on 8 vCPUs (AMD EPYC).", "single points of a molecule in VASP, in r²SCAN+rVV10 (2 atoms): 183 s on 8 vCPUs (AMD EPYC).", "search over packings with the learned potential PET-MAD-S and D3 (102 atoms): 618 s on 32 vCPUs (AMD EPYC).", "rev-vdW-DF2 relaxation in VASP, with the learned potential PET-MAD-S choosing the steps, 9 runs (53 to 102 atoms): 3,715 to 18,218 s each on 32 vCPUs (AMD EPYC, Intel Xeon).", "rev-vdW-DF2 relaxation in VASP, with the learned potential PET-MAD-S choosing the steps, 7 runs (16 to 28 atoms): 1,281 to 5,487 s each on 16 vCPUs (AMD EPYC, Intel Xeon).", "single points in VASP, in rev-vdW-DF2, optB88-vdW, BEEF-vdW, with spin, 8 runs (16 to 102 atoms): 2,346 to 7,580 s each on 32 vCPUs (AMD EPYC, Intel Xeon).", "single points in VASP, in r²SCAN+rVV10, with spin, 6 runs (16 to 102 atoms): 3,014 to 15,256 s each on 32 vCPUs (AMD EPYC, Intel Xeon).", "search over packings with the learned potential PET-MAD-S and D3, 2 runs (53 to 57 atoms): 244 to 272 s each on 16 vCPUs (AMD EPYC)."]}